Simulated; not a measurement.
{"film": "amorphous In–Ga–Zn oxide (In:Ga:Zn = 3:1:1)", "defect": "one added O", "series": "Added O atoms in amorphous In–Ga–Zn oxide (In:Ga:Zn = 3:1:1), from site to site", "method": "Plane-wave PAW DFT in our DFT code, at the one k-point (¼, ¼, ¼) and at the film's own fixed lattice. r²SCAN found the structures, with the middle of a smooth cutoff at 330 eV in the searches and then at 540 eV. HSE06, DD-PBE0 and HISS are single points at those structures, at 510 eV. DD-PBE0 has 1/ε∞ = 0.26 of exact exchange, by the film's calculated ε∞, and HISS is a double range-separated hybrid. An even number of electrons was relaxed without spin, and then tested for a lower magnetic state in r²SCAN, but in the hybrids only at a peroxide's saddles with a narrow gap. \"HSE06, relaxed\" is no single point, but has each structure converged again in HSE06. At each charge DFT relaxed starting structures about the site. Where a first round of those gave a form of the wanted sort, with an even number of electrons, a learned potential proposed more. The lowest form of that sort was taken, which needn't be the lowest in the cell. Where hops were searched, it then settled, step by step, into any lower minimum that it reaches with its charge kept, either over less than 0.2 eV or, if that minimum is no hop away, by a way no higher than its lowest hop. The film wasn't annealed about it. At −2 the added O is an oxide ion like the rest, and is taken to be the one that is left over when all O are matched to the perfect film's sites by the least movement. At 0 two O are bonded, as a peroxide. The first starts lay within about 3.5 Å of the chosen O, and were followed wherever they relaxed to. The charge −1, which has one hole within 4.2 Å of the added O, was searched from their forms. A single hole counts as trapped if two atoms have at least 0.45 of its spin in r²SCAN, by Hirshfeld's moments. r²SCAN tends to spread a hole, and to distort the film too little about it. It may find none where a hybrid would, and the hybrids' single points may bind one too weakly. That, or a missed form, would make the correlation energy U too low. So a hole was also relaxed in HSE06 directly, with the metals pushed back from one O near the defect, and the spin set there. It began from r²SCAN's lowest minimum, or from the form with no hole, and r²SCAN's starts may include its result. In \"HSE06, relaxed\", levels and comparisons between sites take the lower of the two forms, unless that hole went over 4.2 Å away. Where it's over 0.1 eV the lower, those comparisons leave out the other methods' values that involve this charge, as a film's means always do. They leave out those values in every method where HSE06's hole didn't stay at the defect, and r²SCAN's lies over 0.2 eV above one that spread or went elsewhere. A hop moves the defect by over 1.5 Å, or changes which anions are bonded to each other. It keeps its charge all the way, and in r²SCAN has a barrier back of at least 0.15 eV. Ways on which the charge leaves for a band weren't aimed at, and don't count. An oxide ion often moves by pushing on the next, so any O within 3 Å of it may make that move. But where the spare's own place moves no more than 1.5 Å, it's called a rearrangement, and isn't ranked among the ion's hops. A peroxide's paths were searched without spin, so a lower one on which its two holes part would be missed. A hop's barrier is r²SCAN's highest saddle over the start, with no zero-point energy or correction for images. Where it has several, those within 0.1 eV of that one were tested too, and some lower ones, as where its prefactor is large. So was every saddle at which a peroxide's bond is over 1.6 Å long, or shared with a third O, as the hybrids raise those. Its rate adds the waiting time over any of them that lengthens the wait by a quarter or more in some method. An untested one may still be the slowest. A rate is along that one way, and counts no time in any minimum but the start. A hop's end may fall further. A single hop may be undone, so these aren't the activation energies of diffusion. Climbing-image nudged elastic bands (NEBs) ran towards the likeliest neighbouring minima. A saddle was sought at each hump, and any that converged was relaxed down both sides, until saddles, or NEBs with no hump, joined the two ends, or a few rounds had run. The lowest hops found are given, with each sort of end in turn. Rates are from harmonic transition-state theory with quantum modes and no thermal expansion, times Skodje and Truhlar's tunnelling factor for a parabolic barrier. A prefactor is one saddle's rate divided by exp(−barrier/kT), so it includes the zero-point energy, which the barrier leaves out. Every method's rate has r²SCAN's prefactor, in which any other mode within 15 cm⁻¹ of zero counts as 15. The modes are the whole cell's, at the lower cutoff. Structures and charges are r²SCAN's. A way that was still unjoined after a few rounds of NEBs was dropped, unless those put it under every joined hop, in which case more were run. In, Ga and Zn count as bonded to O, F or N within 2.65, 2.35 and 2.5 Å, and to Cl within 0.35 more. Two anions are bonded within 2.1 Å, or 2.3 with Cl. A metal's count of O leaves out an added O₂. Its bond to O is broken or made if it passes that length by 0.15 Å on both sides.", "film's_making": "The film is modelled by 8 cubic, periodic and stoichiometric cells of 168 atoms, with no surface and no hydrogen of their own. A learned potential cooled each from a melt, at 10 K/ps from 1,900 to 700 K, at no pressure. r²SCAN relaxed the cells to zero pressure, though a cube keeps a shear stress of about 1 GPa, and aged them: it put a vacancy (neutral, and +2) or a proton at each O, or a hydride beside each metal atom, relaxed, undid that and relaxed again, and kept any form that was over 0.04 eV lower with no O–O or metal–metal bond. A wider search can still find lower ones. A sputtered or ALD film isn't made so, and its structure may differ.", "known_errors": "At 14 sites of seven such defects in two compositions, r²SCAN's search was repeated with about twice the starts and paths. Two, of F and Cl in an O's place, found lower starts and hadn't ended. Of the others' 14 lowest barriers, eight stayed within 0.05 eV, and six fell, by 3 to 23%, so a lower hop is often missed. Converged again in cells four times as large, in r²SCAN at the lower cutoff, 13 barriers moved by 0.06 eV (root mean square; 4% of their mean), and one of them by about 20%. Another, which moves 26 atoms, didn't converge there. At the same structures, 94 r²SCAN barriers, none of them O₂'s, differed in VASP by 0.05 eV (root mean square; 4% of their mean), and the oxide ion's by 9%. Against the RPA at the same structures, 131 barriers of F, Cl, N₂ and the oxide ion differed by 8% in r²SCAN, 4% in HSE06, 5% in DD-PBE0 and 14% in HISS (root mean squares, over their mean of 1.3 eV). But 31 of a peroxide were on average 5% under the RPA's in r²SCAN, and 28% over it in HSE06, 33% in DD-PBE0 and 55% in HISS. These defects' prefactors weren't tested, and nor was the harmonic approximation.", "lab_check": "We know of no measured barrier or rate that is surely this defect's, so these values are unchecked.", "cell": {"atoms": "In42 Ga14 Zn14 O98", "side_Å": 12.91, "film's_density_g/cm³": 6.27}, "site": "cell 2, site 106, an O that was chosen at random, apart from its cell's others", "charges": [{"charge": "−2", "start": {"it_is": "an oxide ion", "its_anions": [{"atom": "O", "its_metals_(and_how_many_O_each_has)": "In at 2.07 Å (5 O), In at 2.12 Å (6 O), In at 2.16 Å (5 O)", "Bader_charge_e": -1.27}]}, "other_charges'_lowest_forms,_with_electrons_at_the_conduction_edge": {"0": {"away_Å": 6.1, "over_this_start,_with_that_move_but_no_barrier_eV": {"r²SCAN": 1.2, "HSE06": 1.32, "DD-PBE0": 1.98, "HISS": 1.98, "HSE06, relaxed": 1.4}}, "−1": {"away_Å": 0.2, "over_this_start,_with_that_move_but_no_barrier_eV": {"r²SCAN": 0.58, "HSE06": 0.77, "DD-PBE0": 1.09, "HISS": 1.05, "HSE06, relaxed": 0.81}}}, "search": "22 relaxations at neighbouring places, 21 NEBs and 25 saddles, some of which may be the same", "hops": [{"hop": "the spare oxide ion moves on", "the_spare's_place_moves,_whichever_O_takes_it,_by_Å": 4.49, "saddles_on_the_way": 1, "film's_change": {"furthest_move": "O by 1.69 Å", "move_over_0.5_Å": "6 O and 3 In", "bonds_broken": "5 In–O", "bonds_made": "6 In–O"}, "saddle": {"its_unstable_mode_moves_most": "O", "moving_O's_metals": "In at 2.06 Å (5 O), In at 2.08 Å (5 O), In at 2.58 Å (7 O)", "atoms_within_3.5_Å_of_the_moving_O_xyz": "O 0.00 0.00 0.00; In 1.51 -0.38 1.35; In -1.49 1.44 -0.05; O -0.89 1.15 -2.10; In 1.27 0.99 -2.01; O 2.59 0.56 -0.35; In -1.06 -0.96 -2.30; O 0.74 -2.36 1.41; O -2.77 0.11 1.01; O 0.88 -1.00 -3.09; In -1.19 -2.14 2.31; O -1.13 2.80 1.55", "imaginary_wavenumber_cm⁻¹": 55}, "end": {"it_is": "an oxide ion", "its_anions": [{"atom": "O", "its_metals_(and_how_many_O_each_has)": "In at 2.05 Å (5 O), In at 2.09 Å (5 O), In at 2.19 Å (5 O)", "Bader_charge_e": -1.29}]}, "end_over_the_start_eV": {"r²SCAN": 0.38, "HSE06": 0.3, "DD-PBE0": 0.29, "HISS": 0.16, "HSE06, relaxed": 0.31}, "barrier_eV": {"r²SCAN": 0.86, "HSE06": 0.75, "DD-PBE0": 0.74, "HISS": 0.64, "HSE06, relaxed": 0.76}, "barrier's_range_across_methods": {"eV": 0.22, "percent_of_their_mean": 29}, "zero-point_change_eV": 0.06, "rates": {"100 °C": {"prefactor_THz": 0.51, "log10_of_the_rate_per_second": {"r²SCAN": 0.1, "HSE06": 1.6, "DD-PBE0": 1.7, "HISS": 3.1, "HSE06, relaxed": 1.4}, "range_in_decades": 2.9}, "250 °C": {"prefactor_THz": 0.68, "log10_of_the_rate_per_second": {"r²SCAN": 3.6, "HSE06": 4.6, "DD-PBE0": 4.7, "HISS": 5.7, "HSE06, relaxed": 4.5}, "range_in_decades": 2.1}, "400 °C": {"prefactor_THz": 0.77, "log10_of_the_rate_per_second": {"r²SCAN": 5.5, "HSE06": 6.3, "DD-PBE0": 6.3, "HISS": 7.1, "HSE06, relaxed": 6.2}, "range_in_decades": 1.6}}}, {"hop": "the spare oxide ion moves on", "the_spare's_place_moves,_whichever_O_takes_it,_by_Å": 1.72, "saddles_on_the_way": 2, "film's_change": {"furthest_move": "O by 1.72 Å", "move_over_0.5_Å": "8 O, 4 In, 1 Ga and 3 Zn", "bonds_broken": "7 In–O, 2 Ga–O and 3 Zn–O", "bonds_made": "7 In–O, 1 Ga–O and 2 Zn–O"}, "saddle": {"its_unstable_mode_moves_most": "O", "moving_O's_metals": "In at 2.03 Å (5 O), In at 2.05 Å (6 O)", "atoms_within_3.5_Å_of_the_moving_O_xyz": "O 0.00 0.00 0.00; In -0.31 1.99 0.23; In 0.05 -0.50 1.98; O 1.17 -2.23 -0.71; Ga 2.18 -1.03 -1.58; O -0.43 1.63 2.41; O 2.14 0.34 2.13; O -2.30 1.98 -0.24; In -0.60 -2.77 -1.55; O 1.93 0.49 -2.55; O -0.41 -1.22 -3.05; O 0.17 -2.69 1.96; O -2.19 -0.37 2.55; Zn 2.67 1.86 1.11; O 0.51 3.08 -1.47", "imaginary_wavenumber_cm⁻¹": 78}, "end": {"it_is": "an oxide ion", "its_anions": [{"atom": "O", "its_metals_(and_how_many_O_each_has)": "Ga at 1.88 Å (4 O), In at 2.09 Å (5 O), In at 2.14 Å (6 O)", "Bader_charge_e": -1.32}]}, "end_over_the_start_eV": {"r²SCAN": 0.49, "HSE06": 0.4, "DD-PBE0": 0.38, "HISS": 0.16, "HSE06, relaxed": 0.4}, "barrier_eV": {"r²SCAN": 0.93, "HSE06": 0.78, "DD-PBE0": 0.77, "HISS": 0.57, "HSE06, relaxed": 0.78}, "barrier's_range_across_methods": {"eV": 0.36, "percent_of_their_mean": 47}, "zero-point_change_eV": 0.09, "rates": {"100 °C": {"prefactor_THz": 0.097, "log10_of_the_rate_per_second": {"r²SCAN": -1.6, "HSE06": 0.4, "DD-PBE0": 0.6, "HISS": 3.3, "HSE06, relaxed": 0.4}, "range_in_decades": 4.9}, "250 °C": {"prefactor_THz": 0.15, "log10_of_the_rate_per_second": {"r²SCAN": 2.2, "HSE06": 3.6, "DD-PBE0": 3.8, "HISS": 5.7, "HSE06, relaxed": 3.6}, "range_in_decades": 3.5}, "400 °C": {"prefactor_THz": 0.18, "log10_of_the_rate_per_second": {"r²SCAN": 4.3, "HSE06": 5.4, "DD-PBE0": 5.5, "HISS": 7.0, "HSE06, relaxed": 5.4}, "range_in_decades": 2.7}}, "notes": ["Much of the cell rearranges on the way, so its barrier and prefactor may depend strongly on the cell's size."]}], "barriers_of_the_other_hops_that_were_found,_in_r²SCAN_at_the_lower_cutoff_eV": [0.96], "notes": ["In r²SCAN, another charge's lowest form lies under the top of every hop that was found, so it may sooner change its charge. Doing so in place may take more."]}, {"charge": "0", "start": {"it_is": "a peroxide ion", "bonds": ["O–O at 1.464 Å"], "its_anions": [{"atom": "O", "its_metals_(and_how_many_O_each_has)": "In at 2.16 Å (6 O), In at 2.19 Å (6 O)", "Bader_charge_e": -0.7}, {"atom": "O", "its_metals_(and_how_many_O_each_has)": "In at 2.16 Å (6 O), In at 2.19 Å (5 O), Zn at 2.48 Å (5 O)", "Bader_charge_e": -0.72}]}, "other_charges'_lowest_forms,_with_electrons_at_the_conduction_edge": {"−1": {"away_Å": 6.0, "over_this_start,_with_that_move_but_no_barrier_eV": {"r²SCAN": -0.62, "HSE06": -0.55, "DD-PBE0": -0.89, "HISS": -0.93, "HSE06, relaxed": -0.59}}, "−2": {"away_Å": 6.1, "over_this_start,_with_that_move_but_no_barrier_eV": {"r²SCAN": -1.2, "HSE06": -1.32, "DD-PBE0": -1.98, "HISS": -1.98, "HSE06, relaxed": -1.4}}}, "search": "36 relaxations at neighbouring places, 12 NEBs and 15 saddles, some of which may be the same", "hops": [{"hop": "the O–O bond passes to another pair of O", "saddles_on_the_way": 1, "film's_change": {"furthest_move": "O by 1.07 Å", "move_over_0.5_Å": "1 O"}, "saddle": {"its_unstable_mode_moves_most": "O", "bonds": ["O–O at 1.755 Å", "O–O at 2.069 Å"], "its_anions": [{"atom": "O", "its_metals_(and_how_many_O_each_has)": "Ga at 2.07 Å (5 O), In at 2.10 Å (6 O), In at 2.46 Å (6 O)", "Bader_charge_e": -0.93}, {"atom": "O", "its_metals_(and_how_many_O_each_has)": "In at 2.12 Å (6 O), In at 2.15 Å (6 O)", "Bader_charge_e": -0.7}, {"atom": "O", "its_metals_(and_how_many_O_each_has)": "In at 2.09 Å (6 O), In at 2.11 Å (5 O), Zn at 2.28 Å (5 O)", "Bader_charge_e": -1.12}], "moving_O's_metals": "In at 2.12 Å (6 O), In at 2.15 Å (6 O)", "atoms_within_3.5_Å_of_the_moving_O_xyz": "O 0.00 0.00 0.00; O 1.01 -0.90 -1.12; O -1.48 0.65 1.29; In -0.84 0.54 -1.87; In 1.65 0.93 1.01; In -0.21 -2.58 -0.80; In -0.87 -1.05 2.40; O -1.98 -1.36 -1.63; O -1.54 -2.39 0.93; O 1.04 -0.18 2.83; O 0.75 2.85 1.08; O 0.61 2.18 -2.25; O 2.89 -1.03 1.05; O 3.06 1.54 -0.54; In -1.20 2.61 1.98", "imaginary_wavenumber_cm⁻¹": 304}, "end": {"it_is": "a peroxide ion", "bonds": ["O–O at 1.486 Å"], "its_anions": [{"atom": "O", "its_metals_(and_how_many_O_each_has)": "In at 2.11 Å (6 O), Ga at 2.11 Å (5 O)", "Bader_charge_e": -0.72}, {"atom": "O", "its_metals_(and_how_many_O_each_has)": "In at 2.11 Å (5 O), In at 2.14 Å (6 O)", "Bader_charge_e": -0.69}]}, "end_over_the_start_eV": {"r²SCAN": 0.77, "HSE06": 0.79, "DD-PBE0": 0.79, "HISS": 0.82, "HSE06, relaxed": 0.77}, "barrier_eV": {"r²SCAN": 1.01, "HSE06": 1.37, "DD-PBE0": 1.4, "HISS": 1.66, "HSE06, relaxed": 1.38}, "barrier's_range_across_methods": {"eV": 0.65, "percent_of_their_mean": 48}, "zero-point_change_eV": -0.05, "rates": {"100 °C": {"prefactor_THz": 86.0, "log10_of_the_rate_per_second": {"r²SCAN": 0.3, "HSE06": -4.6, "DD-PBE0": -5.0, "HISS": -8.5, "HSE06, relaxed": -4.8}, "range_in_decades": 8.8}, "250 °C": {"prefactor_THz": 73.0, "log10_of_the_rate_per_second": {"r²SCAN": 4.1, "HSE06": 0.7, "DD-PBE0": 0.3, "HISS": -2.1, "HSE06, relaxed": 0.5}, "range_in_decades": 6.3}, "400 °C": {"prefactor_THz": 68.0, "log10_of_the_rate_per_second": {"r²SCAN": 6.3, "HSE06": 3.6, "DD-PBE0": 3.3, "HISS": 1.4, "HSE06, relaxed": 3.5}, "range_in_decades": 4.9}}}], "barriers_of_the_other_hops_that_were_found,_in_r²SCAN_at_the_lower_cutoff_eV": [1.16, 1.47, 1.51, 1.75, 1.9, 2.48], "notes": ["In r²SCAN, HSE06, DD-PBE0, HISS and relaxed HSE06, another charge's lowest form lies under the top of every hop that was found, so it may sooner change its charge in a film that has free electrons. Doing so in place may take more."]}], "note_on_the_runs": "A run of rough relaxations has up to four, with the time of all and the steps of the longest.", "run_times": ["rough r²SCAN relaxations of a search, in our DFT code, 15 runs (169 atoms): 242 to 1,972 s each on 4 vCPUs (AMD EPYC, AMD EPYC 9755, Intel Xeon).", "rough r²SCAN bands, with their saddles and descents, in our DFT code, 33 runs (169 atoms): 159 to 3,385 s each on 4 vCPUs (AMD EPYC, AMD EPYC 9755, Intel Xeon).", "r²SCAN saddle search and single point, in our DFT code, 3 runs (169 atoms): 278 to 385 s each on 8 vCPUs (AMD EPYC, AMD EPYC 9755).", "single points in HSE06, DD-PBE0, HISS, with the search for lower states, in our DFT code, 6 runs (169 atoms): 39 to 74 s each on one H100.", "HSE06 saddle search and single point, in our DFT code, 3 runs (169 atoms): 29 to 32 s each on one H100.", "r²SCAN relaxation and single point, in our DFT code, 3 runs (169 atoms): 197 to 257 s each on 8 vCPUs (AMD EPYC, AMD EPYC 9755).", "HSE06 relaxation and single point, in our DFT code, 3 runs (169 atoms): 22 to 28 s each on one H100.", "the whole cell's rough r²SCAN force constants, by finite differences, in our DFT code, 5 runs (169 atoms): 187 to 220 s each on one H100."]}